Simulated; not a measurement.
{"title": "Electromigration barriers: the divacancy in OsAl", "crystal": {"formula": "OsAl", "structure": "CsCl type", "space group": "Pm-3m (221)", "r²SCAN conventional cell's edges in Å, and its angles": [2.998, 2.998, 2.998, 90.0, 90.0, 90.0]}, "method": "Plane-wave PAW DFT in our DFT code, in a periodic cell of 108 sites, at the perfect crystal's lattice at 0 K, with no spin–orbit coupling or zero-point energy. The learned potential PET-MAD proposed the starting structures, and gives none of the values. Structures and vibrations are r²SCAN's, without spin, with 0.25 eV of Gaussian smearing and k-points about 0.25 Å⁻¹ apart. Energies are single points on an interpolated mesh that is three times as fine, extrapolated from 0.15 eV of smearing to none, each with a search for lower electronic and magnetic states at 0.35 Å⁻¹. PBEsol and RPBE take those structures, scaled to their own volumes of the crystal. The smooth cutoff's middle is 540 eV in r²SCAN and 360 eV in the others. Each energy is corrected to zero pressure, by r²SCAN's stress and bulk modulus.", "lab_check": "This method missed its lab check. The main method differed from the measured values of 12 energies of vacancies' formation and migration by 12% on average; 5 elements' activation energies of self-diffusion by 3% on average; 5 elements' diffusion coefficients at high temperatures by a factor of 6.9 on average (all too low); 7 tracers' activation energies in compounds by 27% on average (5 too high); and 4 tracers' diffusion coefficients in compounds by a factor of 110 on average (all too low). Those are in Al, Co, Cu, Mo, MoSi2, Ni2Si, Ni3Al, NiAl, TiAl and W, and we found no firm value for Ru, Rh or Ir. Only the compounds' tracers were outside our limits. Compounds were taken as exactly stoichiometric, though a slight excess of one element can move their energies by more than these misses.", "our_tests": "In r²SCAN, in five or six crystals of high symmetry, cells of over twice the size moved 24 single defects' formation energies by 2% on average (0.13 eV at most), and 10 vacancies' barriers by 2% (0.08 eV). One of those cells' 9 searches for an interstitial missed its lowest form, by 0.2 eV. Denser k-points moved such energies by under 1% on average, and prefactors by up to threefold. A second search, on another potential, repeated 20 of 20 defects' barriers, and VASP's single points differed on 13 by under 1% on average (0.04 eV at most). A search can still miss a lower form or route. ", "about": "As this defect travels it carries 1 Al atom the other way and 1 Os atom the other way. A migration barrier is the highest saddle of the lowest route found on which the defect advances without end, over the lowest form that has the same atoms, which needn't lie on that route. How much it carries depends on its number too, so the activation energy adds its formation energy, with atoms taken from or given to the bulk. That is an effective energy at 300 °C, with the chemical potentials that the bulk's single defects set at the exact composition. Rates are from classical harmonic transition-state theory, with the forms in equilibrium with each other, and are poor for barriers under about 0.15 eV. All methods use r²SCAN's vibrations of all the free atoms, in which any mode under 1.0 THz counts as that, but for a saddle's unstable one. Diffusion is that of a walk on the listed hops. A hop with no prefactor of its own takes that of r²SCAN's limiting one, and a form with no vibrations of its own takes the entropy of r²SCAN's lowest. The walk's count of parallel paths can be threefold off. The temperatures stand for a working chip, an accelerated test and the hottest step in making its wiring, at zero pressure. The current's force isn't calculated here. Lengths are in Å, volumes in Å³, charges in e and moments in μB. Bader charges are rough, and are left out where the program found their basins unstable. In r²SCAN the divacancy rests at 0 K as 2 × Os vacancy and Os on Al's site, which is 1.48 eV lower, and its barrier counts from there.", "search": {"about": "The potential tried hops of near atoms of either element into an empty site, and of two in a chain where one alone fell back. The defect had to stay within about 5 Å across, with at most three further misplaced atoms or empty sites. It sought no saddle over 7 eV. r²SCAN screened the likely hops by single points, and refined the lowest routes by climbing-image elastic bands.", "on the potential": {"forms": 250, "elastic bands": 661}, "in r²SCAN": {"single points": 16, "relaxations": 4, "elastic bands": 3}}, "effective formation energy of its lowest form, eV": {"r²SCAN": 3.21, "PBEsol": 3.28, "RPBE": 2.9, "spread": "0.37 eV, or 12% of their mean size"}, "binding energy of form 1 against its parts far apart (2 × Os vacancy and Os on Al's site), in eV, positive if bound": {"r²SCAN": 0.78, "PBEsol": 0.87, "RPBE": 0.8}, "supercell": [[8.993, 8.993, 0.0], [8.993, 0.0, 8.993], [8.993, -8.993, 0.0]], "perfect crystal, in r²SCAN": {"Al": {"mean Bader charge": 2.29, "mean Bader volume": 4.0}, "Os": {"mean Bader charge": -2.29, "mean Bader volume": 22.9}}, "forms, with energies over each method's lowest": [{"form": 1, "energy, eV": {"r²SCAN": 0.0, "PBEsol": 0.0, "RPBE": 0.0}, "in r²SCAN": {"parts": [{"part": "Os vacancy", "neighbours": {"Os": "1 at 2.30, 2 at 2.98, 3 at 3.01", "Al": "3 at 2.56, 1 at 2.61, 3 at 2.64"}, "neighbours in the perfect cell": {"Al": "8 at 2.60", "Os": "6 at 3.00"}, "neighbours' mean Bader charges": {"Os": -1.93, "Al": 2.17}}, {"part": "Os vacancy", "neighbours": {"Al": "4 at 2.54, 4 at 2.62", "Os": "4 at 3.00, 1 at 3.04"}, "neighbours in the perfect cell": {"Al": "8 at 2.60", "Os": "6 at 3.00"}, "neighbours' mean Bader charges": {"Al": 2.17, "Os": -2.61}}, {"part": "Os on Al's site", "neighbours": {"Os": "2 at 2.49, 1 at 2.50, 3 at 2.72, 1 at 2.74", "Al": "2 at 2.83, 1 at 2.85"}, "Bader charge": -0.21, "Bader volume": 17.3}], "the parts' distances from each other, from an antisite's lattice site": [3.0, 2.6, 4.97], "structure": {"elements, in order": "Al53Os53", "positions": [[3.0003, -3.0164, 0.0024], [2.9886, 0.0344, -0.0266], [2.9851, -0.013, 3.0168], [3.0354, 3.0117, 0.0251], [5.9812, -5.9927, 0.0235], [5.9913, -2.9831, -0.0142], [5.9928, -2.9886, 3.0003], [6.0033, -0.0166, -0.0056], [5.9995, -0.0093, 2.9935], [5.9762, -0.013, 6.0079], [6.0038, 2.9982, 0.0318], [6.0006, 2.9956, 2.9925], [6.0059, 6.0117, 0.003], [8.9631, -5.9756, 0.03], [8.9696, -5.9927, 3.0119], [9.0161, -3.0318, -0.0231], [9.0072, -2.9831, 3.0018], [8.9907, -3.0165, 5.9929], [8.9821, 0.0085, 0.0109], [8.9987, -0.0166, 2.9898], [9.0197, 0.0346, 6.0045], [8.9927, 2.9956, 0.0004], [8.9613, 2.9982, 2.9893], [8.9679, 3.0117, 5.9576], [8.9971, 5.9596, -0.004], [8.9901, 6.0117, 2.9872], [12.0255, -5.9815, 3.0221], [11.9965, -5.993, 5.9896], [11.9607, -3.0356, -0.0223], [11.9749, -2.9845, 3.0018], [12.0064, -3.0246, 5.9797], [11.9964, 0.0125, 0.0099], [11.9796, -0.0161, 2.9887], [11.9794, 0.0449, 6.0066], [11.9892, 2.9962, 0.0005], [12.0148, 2.9965, 2.9904], [12.0108, 2.9879, 5.9752], [11.9934, 5.9891, 3.0089], [11.9598, 5.9532, 6.0263], [14.9639, -5.9815, 5.9605], [15.0131, -2.9652, 2.973], [14.9842, -2.9844, 6.0111], [14.9533, -0.01, -0.0199], [14.9956, -0.0255, 2.9905], [14.9973, -0.0161, 6.0065], [14.974, 3.0133, 3.0121], [14.9956, 2.9964, 5.9713], [14.9771, 5.989, 5.9927], [18.0084, -3.0355, 6.0254], [18.006, -0.0099, 3.0328], [17.9762, 0.0125, 5.9897], [17.9855, 2.9962, 5.9969], [20.9908, 0.0178, 5.9882], [4.476, -1.4955, 1.4983], [4.4749, 1.4847, 1.4999], [13.499, -7.5035, 4.487], [13.4935, -4.4739, 1.5007], [7.4883, -4.4897, 1.5048], [7.4943, -1.5159, 1.4988], [7.4949, -1.4955, 4.5172], [7.4891, 1.492, 1.5039], [7.4932, 1.4847, 4.5181], [16.5064, -7.488, 7.5083], [7.4929, 4.5122, 1.5001], [16.4853, -4.4739, 4.4925], [16.578, -1.4066, 1.4081], [10.4919, -4.5398, 1.5029], [10.4904, -4.498, 4.4981], [10.4941, -1.524, 1.4709], [10.4945, -1.4768, 4.5416], [10.4736, -1.4989, 7.5124], [10.4919, 1.5044, 1.4996], [10.4913, 1.5256, 4.4847], [9.1608, 0.181, 8.8251], [10.4954, 4.4961, 1.5], [10.4894, 4.47, 4.4899], [19.4707, -7.488, 10.4725], [10.4999, 7.492, 1.4982], [19.4892, -1.5289, 4.5264], [13.5046, -4.477, 4.4814], [13.488, -4.498, 7.4956], [13.4873, -1.5094, 1.4932], [13.4894, -1.4914, 4.4966], [13.4445, -1.4768, 7.4915], [13.4999, 1.4943, 1.507], [13.4924, 1.4811, 4.4936], [13.5013, 1.5255, 7.4948], [13.4937, 4.5067, 1.4989], [13.4813, 4.5057, 4.5048], [13.4961, 4.47, 7.4967], [13.4825, 7.486, 4.5035], [22.4527, -1.5289, 7.4899], [16.4832, -4.5399, 7.4941], [16.4929, -1.5094, 4.4987], [16.5152, -1.524, 7.492], [16.4675, 1.4885, 1.5185], [16.4791, 1.4943, 4.4862], [16.4865, 1.5045, 7.4942], [16.4872, 4.5067, 4.4924], [16.486, 4.4961, 7.4907], [16.4879, 7.492, 7.4861], [19.4878, -1.459, 7.4913], [19.4856, 1.5069, 4.4944], [19.4854, 1.5081, 7.4937], [19.4883, 4.4907, 7.4908], [22.4847, 1.5069, 7.4934]]}}}, {"form": 2, "energy, eV": {"r²SCAN": 0.16, "PBEsol": 0.19, "RPBE": 0.14}, "in r²SCAN": {"parts": ["Os vacancy", "Os vacancy", "Os on Al's site"], "the parts' distances from each other, from an antisite's lattice site": [4.24, 2.6, 2.6]}}, {"form": 3, "energy, eV": {"r²SCAN": 0.42, "PBEsol": 0.38, "RPBE": 0.38}, "in r²SCAN": {"parts": ["Os vacancy", "Os vacancy", {"part": "Os on Al's site", "moment": 0.62}], "the parts' distances from each other, from an antisite's lattice site": [3.0, 2.6, 2.6]}}, {"form": 4, "energy, eV": {"r²SCAN": 1.48, "PBEsol": 1.44, "RPBE": 1.34}, "in r²SCAN": {"parts": ["Al vacancy", "Os vacancy"], "the parts' distances from each other": [2.6]}}], "hops, with energies likewise": [{"hop": 1, "from form": 4, "to form": 3, "moves": ["Os goes 2.43 Å along about ⟨1-11⟩, from Os's site to Al's site"], "saddle, eV": {"r²SCAN": 2.66, "PBEsol": 2.55, "RPBE": 2.39}}, {"hop": 2, "from form": 4, "to form": 4, "moves": ["Al goes 2.99 Å along about ⟨010⟩, from Al's site to Al's site"], "saddle, eV": {"r²SCAN": 2.91, "PBEsol": 2.74, "RPBE": 2.59}, "r²SCAN Vineyard prefactor from form 1, THz": 4500.0}], "directions": {"in any direction": {"the hops in one period of r²SCAN's route, each in some orientation and sense": [2, 1, 1], "limiting hop": {"r²SCAN": 2, "PBEsol": 2, "RPBE": 2}, "migration barrier, eV": {"r²SCAN": 2.91, "PBEsol": 2.74, "RPBE": 2.59, "spread": "0.32 eV, or 12% of their mean size"}, "form 1 isn't on this route, whose barrier from its own lowest form is, in eV": {"r²SCAN": 2.49, "PBEsol": 2.36, "RPBE": 2.21}, "each method's limiting saddle over the plain divacancy, eV": {"r²SCAN": 1.44, "PBEsol": 1.29, "RPBE": 1.25}, "activation energy, with its formation, eV": {"r²SCAN": 6.12, "PBEsol": 6.01, "RPBE": 5.49, "spread": "0.63 eV, or 11% of their mean size"}, "r²SCAN migration volume": -7.0, "rates": {"r²SCAN unstable mode, i THz": 2.6, "r²SCAN Vineyard prefactor from form 1, in the fixed cell, THz": 4500.0, "doubt": "This prefactor is over a hundred times our hops' median. Higher saddles tend to have larger ones, as they soften more of the vibrations. We haven't tested whether the harmonic approximation holds there, so these rates may be far off.", "modes too soft to be harmonic, which count as 1.0 THz, with a slightly unstable one negative": [1.0], "prefactor with thermal expansion, as used, THz": 210.0, "log10 of the passages over one such saddle each way, per second, over the number of defects in the lowest form": {"100 °C": {"r²SCAN": -25.0, "PBEsol": -22.6, "RPBE": -20.7, "spread": 4.3}, "300 °C": {"r²SCAN": -11.3, "PBEsol": -9.7, "RPBE": -8.5, "spread": 2.8}, "400 °C": {"r²SCAN": -7.5, "PBEsol": -6.2, "RPBE": -5.1, "spread": 2.4}}}, "log10 of the defect's own diffusion coefficient at 300 °C, in cm²/s": {"r²SCAN": -27.1, "PBEsol": -25.6, "RPBE": -24.3}, "limiting saddle, in r²SCAN": {"moving atoms": [{"element": "Al", "off the straight line": 1.13, "neighbours": {"Os": "2 at 2.46, 1 at 2.88, 2 at 3.04", "Al": "4 at 2.77"}, "Bader charge": 1.69, "Bader volume": 8.3}], "structure": {"elements, in order": "Al53Os53", "positions": [[2.983, -2.9894, -0.0134], [3.0189, 0.0162, -0.0296], [2.9672, 0.012, 2.9672], [3.0189, 2.9815, -0.0296], [5.9346, -5.9716, -0.0191], [5.9972, -3.0027, 0.0012], [6.0129, -3.0163, 2.9442], [5.9939, -0.0096, -0.0254], [5.9868, -0.0085, 3.0029], [6.0379, 0.0448, 6.038], [5.9938, 3.0073, -0.0254], [5.9868, 3.0062, 3.0029], [5.9972, 6.0004, 0.0012], [9.8445, -7.4942, 0.8515], [8.9634, -6.0115, 3.0189], [8.9782, -2.9642, -0.0147], [8.9795, -3.0059, 2.983], [8.9942, -2.9926, 5.9972], [8.9836, 0.0072, -0.0093], [8.9839, -0.0015, 2.9818], [8.9739, -0.0237, 5.9347], [8.9836, 2.9906, -0.0093], [8.9839, 2.9992, 2.9818], [8.9738, 3.0214, 5.9347], [8.9782, 5.9619, -0.0147], [8.9795, 6.0036, 2.983], [11.9601, -6.0073, 2.9672], [11.9958, -5.9868, 5.9869], [11.976, -3.0059, -0.0134], [11.9492, -3.0482, 2.9563], [11.9372, -2.979, 6.013], [11.9748, -0.0015, -0.009], [11.9884, -0.0081, 2.9955], [11.984, -0.0209, 5.9772], [11.9748, 2.9992, -0.009], [11.9884, 3.0058, 2.9955], [11.984, 3.0186, 5.9772], [11.9492, 6.0459, 2.9563], [11.9371, 5.9767, 6.013], [15.0309, -6.04, 6.038], [15.0059, -2.979, 2.9442], [15.0152, -3.0335, 6.0222], [14.9276, -0.0237, -0.0191], [14.9702, -0.0209, 2.9911], [14.9763, -0.0002, 5.9833], [14.9701, 3.0186, 2.9911], [14.9762, 2.9979, 5.9833], [15.0152, 6.0312, 6.0223], [17.9872, -3.0027, 5.9972], [17.9563, 0.0162, 3.0189], [17.9606, -0.0096, 5.9939], [17.9606, 3.0073, 5.9939], [20.9888, -0.0085, 5.9868], [4.4807, -1.4808, 1.4879], [4.5186, 1.4988, 1.4905], [13.4825, -7.4941, 4.4896], [13.4736, -4.5145, 1.4879], [7.5502, -4.5634, 1.4358], [7.4889, -1.4979, 1.4923], [7.4744, -1.5038, 4.4907], [7.4819, 1.4989, 1.4877], [7.4929, 1.4989, 4.4851], [16.8019, -7.4941, 7.809], [7.4889, 4.4956, 1.4922], [16.4674, -4.4916, 4.4907], [16.5431, -1.4319, 1.4358], [10.4146, -4.5638, 1.4217], [10.4808, -4.5145, 4.4807], [10.4848, -1.4972, 1.4919], [10.4878, -1.5135, 4.4736], [10.4287, -1.4318, 7.5503], [10.4899, 1.4988, 1.497], [10.4884, 1.4988, 4.4747], [10.4113, 1.4988, 7.4461], [10.4848, 4.4949, 1.4919], [10.4878, 4.5112, 4.4736], [19.4217, -4.5634, 7.5503], [10.4146, 7.5616, 1.4217], [19.4738, -1.4808, 4.4807], [13.4881, -4.4838, 4.4952], [13.4836, -4.4915, 7.4744], [13.4666, -1.5135, 1.4949], [13.4807, -1.5402, 4.4878], [13.4812, -1.5132, 7.4748], [13.4677, 1.4988, 1.4955], [13.4799, 1.4989, 4.4869], [13.4624, 1.4988, 7.4781], [13.4666, 4.5112, 1.4949], [13.4807, 4.538, 4.4878], [13.4812, 4.511, 7.4748], [13.4881, 7.4815, 4.4952], [22.4766, -1.5037, 7.4744], [16.5392, -4.56, 7.5462], [16.4677, -1.5133, 4.4883], [16.4739, -1.5092, 7.481], [16.439, 1.4989, 1.4183], [16.471, 1.4989, 4.4695], [16.4784, 1.4989, 7.4855], [16.4677, 4.511, 4.4883], [16.4739, 4.5069, 7.481], [16.5392, 7.5577, 7.5462], [19.4782, -1.4979, 7.489], [19.4765, 1.4988, 4.5187], [19.4736, 1.4988, 7.482], [19.4782, 4.4956, 7.489], [22.4711, 1.4988, 7.4929]]}}}}, "for reference, copper's vacancy, calculated alike": {"migration barrier, eV": {"r²SCAN": 0.81, "PBEsol": 0.82, "RPBE": 0.69}, "activation energy, with its formation, eV": {"r²SCAN": 1.96, "PBEsol": 2.07, "RPBE": 1.68}}, "doubts": ["Some of these results are doubtful; see the notes after them."], "notes_on_the_results": {"doubts": ["The potential's search left paths untried or unsettled that might be lower.", "The search found other magnetic states, lower by up to 0.02 eV in r²SCAN. Their energies are used, but their structures weren't relaxed again. r²SCAN tends to overstate metals' magnetism.", "Among the single defects, which set the chemical potentials: The search found other magnetic states, lower by up to 0.22 eV in r²SCAN and 0.08 eV in RPBE. Their energies are used, but their structures weren't relaxed again. r²SCAN tends to overstate metals' magnetism."]}, "run_times": ["r²SCAN relaxation of the crystal, and its stresses in each functional, in our DFT code (2 atoms): 35 s on 16 vCPUs (AMD EPYC).", "r²SCAN relaxation in our DFT code, 5 runs (106 to 108 atoms): 8 to 10 s each on one H200.", "r²SCAN single point, with a search for lower electronic states, in our DFT code (108 atoms): 30 s on one H200.", "PBEsol single point, with a search for lower electronic states, in our DFT code (108 atoms): 15 s on one H200.", "RPBE single point, with a search for lower electronic states, in our DFT code (108 atoms): 12 s on one H200.", "r²SCAN vibrations in our DFT code, 2 runs (108 atoms): 9 to 10 s each on one H200.", "search for forms and paths on a learned potential (106 atoms): 2,991 s on 16 vCPUs (AMD EPYC).", "r²SCAN single points on proposed structures in our DFT code, 3 runs (106 atoms): 11 to 15 s each on one H200.", "r²SCAN climbing-image elastic band in our DFT code, 3 runs (106 atoms): 26 to 36 s each on one H200.", "r²SCAN single point, with a search for lower electronic states, in our DFT code, 6 runs (106 atoms): 625 to 5,942 s each on 16 vCPUs (AMD EPYC, Intel Xeon).", "PBEsol single point, with a search for lower electronic states, in our DFT code, 6 runs (106 atoms): 111 to 535 s each on 16 vCPUs (AMD EPYC, Intel Xeon).", "RPBE single point, with a search for lower electronic states, in our DFT code, 6 runs (106 atoms): 113 to 1,705 s each on 16 vCPUs (AMD EPYC, Intel Xeon).", "r²SCAN vibrations, for some of the atoms, in our DFT code, 8 runs (106 atoms): 96 to 117 s each on one H100."]}